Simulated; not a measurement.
{"formula": "FrP", "space_group": "P2_12_12_1", "property": "relaxed structure and formation energy", "method": {"name": "r²SCAN+rVV10", "program": "dft", "known_error": "On compounds with a large volume per atom in our tests, it missed measured formation enthalpies by 0.06 eV per atom and volumes by 1.7% on average."}, "notes": ["The values with spin–orbit coupling rest on a further run, with no atom moved. All the others leave it out.", "The hull is built from a list of measured and predicted phases of these elements, in the same method. Most of those were relaxed by a learned potential and then loosely by DFT, which in a few left the potential's cell as it was.", "A label such as Fr1 counts that element's sites, in the structure's order.", "Nearly all the compounds of Fr from which the hull is built are copies of like elements' compounds, so a missing competing phase is likelier than usual.", "Francium has no stable isotope, so this crystal is radioactive."], "caution": "Some of these results are doubtful; see the notes after them.", "values": {"formation_energy_eV_per_atom": -0.496, "energy_above_hull_meV_per_atom": 18, "band_gap_eV": 0.85, "gap_is_direct": true, "least_direct_gap_eV": 0.85, "density_g_per_cm3": 5.81, "volume_Å3_per_atom": 36.29, "magnetic_order": "none", "formation_energy_with_spin_orbit_eV_per_atom": -0.504, "band_gap_with_spin_orbit_eV": 0.87, "least_direct_gap_with_spin_orbit_eV": 0.87, "dimensions_of_bonding": 3, "is_polar": false, "nearest_neighbours_Å": {"P–P": 2.25, "Fr–P": 3.48}, "neighbours": {"Fr1": "8 P at 3.52 to 4.34 Å and 6 Fr at 3.87 to 4.26 Å", "Fr2": "7 P at 3.48 to 4.31 Å and 6 Fr at 3.87 to 4.26 Å [1 more P at 4.88 Å]", "P1": "2 P at 2.25 and 2.28 Å (121° apart) and 6 Fr at 3.48 to 3.77 Å", "P2": "2 P at 2.25 and 2.28 Å (116° apart) and 8 Fr (4 at 3.52 to 3.58 and 4 at 4.09 to 4.34 Å)"}, "lowest_mixture_of_other_formulas": [{"formula": "Fr5P4", "space_group": "C2/m", "share_of_atoms": 0.643, "formation_energy_eV_per_atom": -0.486, "structure_is_by_analogy": true}, {"formula": "Fr2P3", "space_group": "Fmmm", "share_of_atoms": 0.357, "formation_energy_eV_per_atom": -0.564, "structure_is_by_analogy": true}], "energy_above_that_mixture_meV_per_atom": 18}, "structure": {"cell": {"a": 6.248, "b": 7.168, "c": 12.963}, "sites": [["Fr", "4a", 0.1159, 0.1301, 0.413], ["Fr", "4a", 0.1523, 0.3617, 0.7848], ["P", "4a", 0.112, 0.602, 0.5269], ["P", "4a", 0.1491, 0.189, 0.0857]], "relaxed_in": "r²SCAN+rVV10", "before_relaxation": {"source": "a guess, made by putting other elements into another crystal's structure, with its cell estimated from like compounds, by learned potentials and a fit to DFT's volumes", "space_group": "P2_12_12_1", "cell": {"a": 6.374, "b": 7.273, "c": 12.829}, "sites": [["Fr", "4a", 0.1047, 0.1228, 0.4159], ["Fr", "4a", 0.1609, 0.3669, 0.7846], ["P", "4a", 0.0952, 0.6028, 0.5273], ["P", "4a", 0.1616, 0.1924, 0.0885]]}}, "notes_on_the_results": {"notes": ["DFT reaches this structure both by itself and after a learned potential has taken the relaxation's first steps. No distortion of lower symmetry was looked for, except any that an order of spins or orbitals brings, so the crystal may be unstable against one.", "The formation energy is relative to bcc Fr (a calculated form, as the solid has never been made) and black P (measured enthalpies usually start from red P or else from white P, which lies higher).", "Another structure of this formula, one built by analogy with a form of LiP, in space group P2_1/c, lies 2 meV per atom below the crystal, which counts as a tie, and has nearly the same volume.", "The relaxed crystal is itself among the listed phases, one built by analogy with a form of CsSb.", "No moments survive from a start with parallel spins.", "The band gap is direct, at Γ.", "At its size, the gap in r²SCAN+rVV10 is typically 20 to 40% too narrow, by our tests, and can be under half the real one."]}, "run_times": {"relaxation_and_ground_state": ["The learned potential PET-MAD, first guess at the structure, which DFT may not use (16 atoms): 12 s on 4 vCPUs (AMD EPYC).", "r²SCAN+rVV10 single point, 3 runs (16 atoms): from 65 s (24 k-points) to 6.3 min (18 k-points, spin-polarised) on 4 vCPUs (Intel Xeon), summing to 13 min.", "r²SCAN+rVV10 relaxation, 3 runs (16 atoms): from 61 s (64 k-points, 2 steps) to 3.0 min (36 k-points, 9 steps) on 16 vCPUs (Intel Xeon), summing to 5.5 min.", "r²SCAN+rVV10 single point with band energies, 2 runs (16 atoms, 48 k-points): 36 s (bands at 4 k-points) and 1.8 min (bands at 78 k-points) on 16 vCPUs (Intel Xeon).", "r²SCAN+rVV10+SOC single point with band energies (16 atoms, 24 k-points, bands at 13 k-points): 3.0 min on 16 vCPUs (Intel Xeon).", "Together these used 3.8 vCPU-hours."]}}